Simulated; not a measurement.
{"formula": "Pd4PtSn10", "space_group": "R-3m", "property": "electric field gradients and quadrupole couplings", "method": {"name": "r²SCAN", "program": "dft", "known_error": "In our tests on 74 crystals, 83 quadrupole couplings of various elements lay typically 10% from the measured ones, and within 25% four times in five, though small ones can be far off."}, "notes": ["Spin–orbit coupling is left out, which can move the gradients at and beside Pt and Sn. In our tests it moved some heavy elements' by next to nothing, and Bi's in Bi₂Se₃ by over half."], "caution": "Some of these results are doubtful; see the notes after them.", "structure": {"cell": {"a": 4.574, "c": 56.31}, "sites": [["Pd", "6c", 0, 0, 0.1999], ["Pd", "6c", 0, 0, 0.3996], ["Pt", "3a", 0, 0, 0], ["Sn", "6c", 0, 0, 0.0501], ["Sn", "6c", 0, 0, 0.1501], ["Sn", "6c", 0, 0, 0.2498], ["Sn", "6c", 0, 0, 0.3502], ["Sn", "6c", 0, 0, 0.4498]], "relaxed_in": "r²SCAN", "starting_structure": "a guess, made by putting other elements into another crystal's structure, and relaxing or resizing it with learned potentials"}, "values": {"sites": null}, "ground_state": {"method": "r²SCAN", "program": "dft", "energy_above_hull_meV_per_atom": 0, "magnetic_order": "none"}, "notes_on_the_results": {"notes": ["The gradients are for atoms at rest. Vzz is the tensor's principal value of largest size, in 10²¹ V/m², and η its asymmetry. A site's number counts its element's sites in the structure's order. None is given as a value, since a gradient at Pt didn't settle.", "The gradient at Pt didn't settle, since its Vzz of about +0.97 changes by 0.98 on a coarser mesh of k-points.", "Vzz at other sites: Pd1 +0.19, Pd2 −0.04, Sn1 +0.76, Sn2 −0.01, Sn3 −0.03, Sn4 −0.73, Sn5 +0.44. Vzz at Pd and Sn is unsure, since it changes much with the k-points.", "At another element's site that isn't called unsure, a coarser mesh of k-points may change the gradient by up to a quarter, or by 0.04 × 10²¹ V/m² where it is small."]}, "run_times": {"this_property": ["r²SCAN single point with electric field gradients, 2 runs (15 atoms, 800 eV cutoff): 28 s (289 k-points) and 45 s (675 k-points) on 16 vCPUs (AMD EPYC)."]}}